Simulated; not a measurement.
{"material": "amorphous Si₈₄Y₁₆ oxide", "family": "silicate, aluminate and oxynitride glasses", "design": {"Al": 0, "Mg": 0, "Sr": 0, "La": 0, "Y": 16, "Sc": 0, "Ta": 0, "Ti": 0, "nitrogen": 0}, "nominal_atomic_percent": {"Si": 28.77, "Y": 5.48, "O": 65.75}, "method": "One small cell of this glass, which a learned potential quenched from the melt. r²SCAN in the DFT code relaxed the atoms without spin, in a cell whose volume the potential had set, and HSE06 was run on the result. A gap lies between a cell's highest filled and lowest empty levels at Γ, so tail and defect states count. The formation energy is from the elements' crystals and O₂ and N₂ molecules, with no correction. The quench is many orders of magnitude faster than any real melt's, and the glass has no hydrogen or pores, so a deposited film may be denser or lighter. This composition may crystallise or unmix when it is really melted.", "check_against_measurements": "None of these values has been checked against measurements.", "atoms_in_the_cell": {"O": 53, "Si": 22, "Y": 6}, "shows_crystalline_order": false, "formation_energy_ev_per_atom": -3.094, "r2scan_gap_ev": 4.69, "hse06_gap_ev": 5.806, "relaxation": {"converged": true, "steps": 7, "energy_change_ev": -0.086, "largest_force_left_ev_per_angstrom": 0.032}, "structure_from_the_learned_potential": {"cubic_cell_side_angstrom": 10.669, "positions_angstrom": {"O": [[6.183, 5.725, 4.958], [1.704, 2.964, 2.104], [0.168, 10.003, 10.082], [9.691, 5.232, 1.766], [6.758, 3.694, 8.677], [5.194, 5.256, 10.133], [7.556, 4.674, 0.296], [3.26, 5.39, 1.289], [3.867, 5.234, 7.186], [1.223, 5.615, 7.523], [8.838, 0.017, 0.934], [7.042, 0.579, 5.402], [0.726, 1.21, 5.984], [7.647, 6.959, 3.219], [3.039, 2.07, 6.207], [4.998, 10.268, 0.5], [4.453, 7.641, 0.324], [0.02, 3.864, 4.772], [3.917, 6.903, 3.361], [7.282, 1.051, 8.063], [1.835, 0.788, 8.555], [6.495, 9.319, 6.805], [5.792, 2.421, 4.268], [8.063, 1.305, 3.188], [1.367, 6.051, 2.788], [2.742, 9.444, 10.111], [9.027, 10.222, 6.881], [9.066, 8.382, 4.951], [5.408, 2.345, 6.872], [9.658, 4.318, 7.24], [8.976, 7.688, 7.453], [3.224, 9.107, 2.1], [7.332, 6.342, 8.988], [8.77, 5.447, 4.937], [7.483, 4.294, 2.89], [0.544, 3.967, 9.539], [9.934, 6.119, 9.253], [9.01, 2.729, 1.273], [5.196, 1.695, 9.488], [4.139, 2.036, 1.171], [1.898, 0.872, 0.648], [8.76, 8.414, 10.032], [4.867, 9.219, 4.266], [2.836, 7.651, 7.137], [2.83, 6.205, 9.477], [3.218, 4.442, 3.999], [8.236, 2.935, 5.408], [6.712, 1.537, 0.949], [10.16, 8.488, 1.601], [2.831, 10.224, 6.477], [2.975, 1.104, 3.349], [2.307, 8.526, 4.591], [0.562, 8.795, 6.531]], "Si": [[2.126, 8.752, 6.204], [2.932, 5.663, 2.952], [3.85, 9.125, 0.584], [6.15, 2.224, 8.28], [2.692, 1.683, 1.831], [3.967, 6.136, 10.644], [8.437, 4.248, 1.545], [1.638, 10.646, 9.98], [6.711, 4.993, 9.652], [7.455, 10.611, 6.889], [7.328, 1.935, 4.492], [1.985, 0.972, 6.919], [7.443, 5.53, 3.953], [0.014, 4.931, 8.378], [8.736, 7.183, 8.971], [8.185, 1.333, 1.565], [9.662, 9.373, 0.367], [3.584, 8.487, 3.559], [9.39, 4.083, 5.65], [5.266, 1.203, 0.353], [2.73, 6.147, 7.815], [9.617, 8.777, 6.422]], "Y": [[4.77, 4.116, 5.656], [10.001, 7.1, 3.153], [0.945, 4.589, 0.873], [1.646, 2.644, 4.464], [4.593, 0.722, 5.166], [6.696, 8.084, 5.013]]}}, "structure_relaxed_by_dft": {"cubic_cell_side_angstrom": 10.669, "positions_angstrom": {"O": [[6.182, 5.709, 4.958], [1.7, 2.91, 2.101], [0.176, 10.011, 10.077], [9.68, 5.221, 1.783], [6.778, 3.709, 8.679], [5.194, 5.263, 10.111], [7.553, 4.697, 0.308], [3.245, 5.392, 1.267], [3.849, 5.251, 7.17], [1.209, 5.615, 7.518], [8.859, 0.019, 0.96], [7.056, 0.595, 5.426], [0.72, 1.212, 6.022], [7.655, 6.952, 3.231], [3.052, 2.04, 6.17], [4.966, 10.28, 0.482], [4.465, 7.636, 0.328], [0.015, 3.846, 4.824], [3.912, 6.887, 3.353], [7.289, 1.055, 8.081], [1.863, 0.783, 8.56], [6.549, 9.318, 6.811], [5.785, 2.403, 4.255], [8.072, 1.314, 3.211], [1.356, 6.031, 2.796], [2.727, 9.394, 10.094], [9.058, 10.243, 6.901], [9.042, 8.41, 4.949], [5.426, 2.369, 6.877], [9.624, 4.351, 7.26], [8.964, 7.699, 7.433], [3.235, 9.094, 2.089], [7.333, 6.358, 8.982], [8.769, 5.464, 4.938], [7.466, 4.287, 2.902], [0.531, 3.991, 9.546], [9.935, 6.158, 9.258], [8.992, 2.734, 1.291], [5.21, 1.714, 9.487], [4.161, 2.058, 1.181], [1.962, 0.819, 0.659], [8.747, 8.453, 10.006], [4.878, 9.194, 4.254], [2.823, 7.647, 7.116], [2.833, 6.221, 9.463], [3.214, 4.429, 3.98], [8.207, 2.975, 5.404], [6.713, 1.509, 0.964], [10.153, 8.479, 1.58], [2.824, 10.215, 6.474], [3.006, 1.083, 3.35], [2.319, 8.532, 4.571], [0.549, 8.774, 6.484]], "Si": [[2.123, 8.752, 6.182], [2.921, 5.65, 2.946], [3.843, 9.115, 0.568], [6.169, 2.238, 8.277], [2.727, 1.664, 1.838], [3.964, 6.141, 10.628], [8.416, 4.245, 1.561], [1.661, 10.633, 9.976], [6.719, 5.007, 9.648], [7.488, 10.624, 6.909], [7.322, 1.947, 4.509], [1.994, 0.964, 6.92], [7.443, 5.526, 3.957], [10.662, 4.953, 8.387], [8.734, 7.208, 8.959], [8.184, 1.333, 1.586], [9.664, 9.383, 0.353], [3.594, 8.47, 3.542], [9.381, 4.104, 5.666], [5.261, 1.211, 0.349], [2.713, 6.154, 7.807], [9.605, 8.799, 6.415]], "Y": [[4.743, 4.112, 5.654], [9.979, 7.107, 3.15], [0.923, 4.545, 0.896], [1.609, 2.595, 4.473], [4.6, 0.715, 5.143], [6.714, 8.07, 5.045]]}}, "run_times": ["a learned potential's quench at 7 K/ps in LAMMPS, 4 melts to a run, 4 runs (400 atoms): 3,727 to 3,817 s each on 4 vCPUs (AMD EPYC).", "a learned potential's quench of 6 small cells in LAMMPS (79 atoms): 178 s on 4 vCPUs (AMD EPYC).", "r²SCAN relaxation, 6 runs (79 to 81 atoms): 27 to 95 s each on 16 vCPUs (Intel Xeon).", "r²SCAN single point, 6 runs (79 to 81 atoms): 7 to 13 s each on 16 vCPUs (Intel Xeon).", "HSE06 single point, 6 runs (79 to 81 atoms): 21 to 47 s each on 16 vCPUs (Intel Xeon)."]}